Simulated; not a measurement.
{"material": "Pm-3m Ni₃Si(100) on P3₁21 Te(10-10)", "family": "metals on semiconductors and insulators", "design": {"substrate": "Te", "film": "Ni3Si", "fit": 1}, "method": "One abrupt interface between two stoichiometric slabs in vacuum, at 0 K, with the film strained to the substrate. Indices are on the axes of each space group's standard setting. Each crystal was relaxed beforehand in r²SCAN+rVV10 in VASP. The learned potential PET-MAD ranked its faces and endings, and with D3 chose the arrangement, and but for magnetic metals and some other magnets set the film's thinning and inner displacements and each slab's far face, which DFT holds as they are. r²SCAN+rVV10 in our DFT code (PAW, 480 eV, dipole correction) relaxed up to 6 Å on each side of the interface, and the same atoms of each slab alone, for up to three pairs of endings. The values are those of the pair with the highest work of separation less the cost of its two cuts, which is the potential's less what the bare slabs gain in DFT. Band edges are those of the unstrained bulk crystals in HSE06, plus any spin–orbit shift from r²SCAN in VASP, lined up by the atoms' potentials in each slab's middle, and followed to the interface along any field there.", "check_against_measurements": {"summary": "The barriers were compared with published measurements on 249 pairs, whatever face was measured and with a pair's two barriers related by its measured gap, and were 0.45 eV off for electrons and 0.53 for holes (root mean square), with the largest misses on wide gaps. Their differences between two substrates under one metal beat predicting none, though for electrons only narrowly without the gaps of over 5 eV, but those between two metals on one substrate didn't: they were 0.44 eV off against 0.38, though 70% of those measured at 0.2 eV or more had the right sign. The works were compared with those of 62 pairs, mostly from liquid drops on ceramics or glass and then raised by 28% (the median by which the solid metals' calculated surface energies exceed their liquids' measured surface tensions), and were 0.76 J/m² too high on average, most of all on nitrides, SiC and diamond, and their differences were worse than predicting none (1.04 against 0.54 J/m²). The dipole is unchecked. Where two metals' barriers were calculated to differ by 0.65 eV or more, the measured difference was typically a third of that, so a ranking of metals is the calculation's, and may not hold in real contacts. The 25 electron barriers that were calculated at 0.6 eV or less, with 1.5 eV or more for holes, were 0.5 eV too low on average. About a fifth of the library was added after this comparison: most of its magnets, ordered alloys and semimetals, every crystal of over 24 atoms, and those with Pr, Nd or a noble gas. Eleven electron barriers with those metals, seven of them Cr's, were then 0.77 eV off, or 0.43 without Cr on BN, which was 2.2 eV too low. Three more were stopped unfinished.", "properties": {"electron barrier": {"bar": "missed, with an error in a change of substrate of 0.63 eV, against a bar of 0.40 and 1.31 for predicting no change", "least_change_taken_as_resolved": "0.65 eV"}, "hole barrier": {"bar": "missed, with an error in a change of substrate of 0.80 eV, against a bar of 0.40 and 1.71 for predicting no change", "least_change_taken_as_resolved": "0.8 eV"}}, "failed": {"a barrier's change between two metals on one substrate": "an error of 0.44 eV, against a bar of 0.40 and 0.38 for predicting no change", "work of separation": "an error in a change of 1.04 J/m², against a bar of 0.45 and 0.54 for predicting no change"}}, "known_limit": "Against measurements of liquid metals on crystals with a gap, this method's works of separation did worse than predicting no change. They are those of ideal, clean faces, and can be many times the measured ones, above all on diamond, SiC and nitrides.", "warnings": ["Nothing tests how far the two crystals would react in time, or whether this interface could be grown. Other faces, endings or oxygen contents can give very different values."], "caution": "Some of these results are doubtful; see the notes after them.", "substrate": {"formula": "Te", "space_group": "P3_121", "lattice_lengths_A": [4.467, 4.467, 5.95], "face": "(10-10)", "cells_in_the_ending": 1, "outer_planes_before_relaxing": "Te, Te at 1.0 Å, Te at 2.1 Å", "hse06_gap_eV": 0.41, "r2scan_rvv10_gap_without_spin_orbit_coupling_eV": 0.34, "spin_orbit_coupling_included": true, "bare_ionisation_energy_eV": 4.7, "bare_electron_affinity_eV": 4.29}, "film": {"formula": "Ni3Si", "space_group": "Pm-3m", "lattice_lengths_A": [3.458, 3.458, 3.458], "face": "(100)", "cells_in_the_ending": 1, "outer_planes_before_relaxing": "Ni₂, NiSi at 1.7 Å", "on_the_relaxed_bare_face": "each element's outermost atom lies at a depth of 0.0 Å for Ni and 1.6 Å for Si", "note": "The lattice lengths are the unstrained crystal's, and the bare levels the strained film's.", "bare_work_function_eV": 5.02}, "fit": "9 cells of Ni₃Si(100) on 4 of Te(10-10), with [021] along [1-21-3], in 106.3 Å² and 216 atoms; the film is strained by +2.9% and −4.0% in the plane and +0.9% along its normal", "values": {"electron_barrier_eV": 0.15, "hole_barrier_eV": 0.26, "work_of_separation_J_per_m2": 3.25, "shortest_distance_across_A": 2.41, "interface_dipole_eV": 0.59}, "standard_errors": {"electron_barrier_eV": 0.2, "hole_barrier_eV": 0.2, "interface_dipole_eV": 0.2}, "definitions": {"electron_barrier_eV": "The substrate's conduction edge less the Fermi level.", "hole_barrier_eV": "The Fermi level less the substrate's valence edge.", "work_of_separation_J_per_m2": "The energy to part the interface into two relaxed slabs, with the film still strained.", "shortest_distance_across_A": "The shortest distance between an atom of the substrate and one of the film.", "interface_dipole_eV": "How far joining raises the film's levels against the substrate's, from where a common vacuum level puts them.", "standard_errors": "Rough allowances for tied endings, a field in a slab, charge in r²SCAN's bands or a semimetal's gap on the k-mesh. They aren't statistical, and leave out the method's own error."}, "search": ["the learned potential PET-MAD, with D3's dispersion, relaxed 32 placings of 2 pairs of endings, and has a work of separation of 3.10 J/m² for this one", "Te ends, before relaxing and in one cell of its face, in Te, Te at 1.0 Å, Te at 2.1 Å", "Ni₃Si ends, before relaxing and in one cell of its face, in Ni₂, NiSi at 1.7 Å"], "other_endings": [], "bonding": "shortest distance across 2.41 Å (Ni–Te, the film's atom first); contacts within 1.17 times their covalent radii and 0.7 Å of both atoms' shortest: Ni–Te 30.1 per nm² at 2.41–2.61 Å", "structure": {"cell_A": [[4.467, 5.95, 0.0], [-13.4, 5.95, 0.0], [0.0, 0.0, 50.4]], "symbols": "Te Te Te Te Te Te Te Te Te Te Te Te Te Te Te Te Te Te Te Te Te Te Te Te Te Te Te Te Te Te Te Te Te Te Te Te Te Te Te Te Te Te Te Te Te Te Te Te Te Te Te Te Te Te Te Te Te Te Te Te Te Te Te Te Te Te Te Te Te Te Te Te Ni Si Ni Ni Ni Si Ni Ni Ni Si Ni Ni Ni Si Ni Ni Ni Si Ni Ni Ni Si Ni Ni Ni Si Ni Ni Ni Si Ni Ni Ni Si Ni Ni Ni Si Ni Ni Ni Si Ni Ni Ni Si Ni Ni Ni Si Ni Ni Ni Si Ni Ni Ni Si Ni Ni Ni Si Ni Ni Ni Si Ni Ni Ni Si Ni Ni Ni Si Ni Ni Ni Si Ni Ni Ni Si Ni Ni Ni Si Ni Ni Ni Si Ni Ni Ni Si Ni Ni Ni Si Ni Ni Ni Si Ni Ni Ni Si Ni Ni Ni Si Ni Ni Ni Si Ni Ni Ni Si Ni Ni Ni Si Ni Ni Ni Si Ni Ni Ni Si Ni Ni Ni Si Ni Ni Ni Si Ni Ni Ni Si Ni Ni", "substrate_atoms": 72, "positions_from_the_learned_potential_A": [[-6.18, 5.84, 7.41], [-7.86, 7.85, 8.33], [-6.12, 9.83, 9.44], [-8.36, 5.94, 11.33], [-5.65, 7.93, 12.35], [-8.34, 9.92, 13.37], [-6.11, 5.95, 15.19], [-7.88, 7.93, 16.22], [-6.11, 9.92, 17.24], [-8.34, 5.95, 19.06], [-5.65, 7.93, 20.08], [-8.34, 9.92, 21.11], [-6.11, 5.95, 22.93], [-7.88, 7.93, 23.95], [-10.13, 4.51, 25.23], [-8.67, 6.8, 26.31], [-5.72, 8.97, 29.0], [-9.96, 6.31, 29.08], [-1.72, 5.84, 7.41], [-3.4, 7.85, 8.33], [-6.12, 3.88, 9.44], [-3.89, 5.94, 11.33], [-1.18, 7.93, 12.35], [-8.34, 3.97, 13.37], [-1.64, 5.95, 15.19], [-3.42, 7.93, 16.22], [-6.11, 3.97, 17.24], [-3.87, 5.95, 19.06], [-1.18, 7.93, 20.08], [-8.34, 3.97, 21.11], [-1.64, 5.95, 22.93], [-3.42, 7.93, 23.95], [-5.7, 4.43, 25.19], [-4.3, 6.72, 26.29], [-2.19, 8.29, 28.97], [-6.2, 5.63, 28.99], [-10.65, 5.84, 7.41], [1.07, 1.9, 8.33], [2.82, 3.88, 9.44], [-12.83, 5.94, 11.33], [-10.12, 7.93, 12.35], [0.59, 3.97, 13.37], [-10.57, 5.95, 15.19], [1.05, 1.98, 16.22], [2.83, 3.97, 17.24], [-12.81, 5.95, 19.06], [-10.12, 7.93, 20.08], [0.59, 3.97, 21.11], [-10.57, 5.95, 22.93], [1.05, 1.98, 23.95], [3.3, 4.57, 25.27], [0.21, 0.88, 26.36], [-9.14, 9.81, 29.0], [-2.93, 1.65, 29.05], [2.75, 5.84, 7.41], [-3.4, 1.9, 8.33], [-1.65, 3.88, 9.44], [0.57, 5.94, 11.33], [-1.18, 1.98, 12.35], [-3.87, 3.97, 13.37], [2.83, 5.95, 15.19], [-3.42, 1.98, 16.22], [-1.64, 3.97, 17.24], [0.59, 5.95, 19.06], [-1.18, 1.98, 20.08], [-3.87, 3.97, 21.11], [2.83, 5.95, 22.93], [-3.42, 1.98, 23.95], [-1.27, 4.36, 25.15], [0.08, 6.67, 26.23], [0.73, 4.11, 29.0], [-2.68, 4.94, 29.0], [-3.21, 1.67, 42.99], [-1.22, 2.99, 42.85], [-2.96, 3.32, 41.23], [-1.47, 1.34, 41.21], [-3.21, 1.67, 39.48], [-1.22, 2.99, 39.46], [-2.96, 3.32, 37.74], [-1.47, 1.34, 37.74], [-3.21, 1.67, 36.0], [-1.22, 2.99, 36.0], [-2.97, 3.32, 34.25], [-1.49, 1.34, 34.28], [-3.26, 1.64, 32.55], [-1.22, 3.0, 32.54], [-2.94, 3.32, 30.86], [-1.43, 1.33, 30.95], [-2.21, 8.28, 42.99], [-4.69, 3.65, 42.85], [-6.43, 3.98, 41.23], [-0.48, 7.95, 41.21], [-2.22, 8.28, 39.48], [-4.7, 3.65, 39.46], [-6.43, 3.98, 37.74], [-0.48, 7.95, 37.74], [-2.22, 8.28, 36.0], [-4.7, 3.65, 36.0], [-6.43, 3.98, 34.25], [-0.49, 7.95, 34.27], [-2.2, 8.26, 32.53], [-4.7, 3.65, 32.49], [-6.43, 3.98, 30.81], [-0.44, 7.94, 30.76], [-5.69, 8.94, 42.99], [-8.17, 4.31, 42.85], [-9.91, 4.64, 41.23], [-3.95, 8.61, 41.21], [-5.69, 8.94, 39.48], [-8.17, 4.31, 39.46], [-9.91, 4.64, 37.74], [-3.95, 8.61, 37.74], [-5.69, 8.94, 36.0], [-8.17, 4.31, 36.0], [-9.9, 4.64, 34.26], [-3.95, 8.61, 34.26], [-5.69, 8.92, 32.55], [-8.17, 4.31, 32.49], [-9.93, 4.64, 30.86], [-3.95, 8.61, 30.79], [-9.16, 9.6, 42.99], [-7.18, 10.92, 42.85], [-8.91, 11.25, 41.23], [-7.43, 9.27, 41.21], [-9.17, 9.6, 39.48], [-7.18, 10.92, 39.46], [-8.92, 11.25, 37.74], [-7.43, 9.27, 37.74], [-9.16, 9.6, 36.0], [-7.18, 10.92, 36.0], [-8.91, 11.24, 34.29], [-7.42, 9.26, 34.26], [-9.17, 9.6, 32.55], [-7.18, 10.92, 32.54], [-8.93, 11.35, 30.87], [-7.45, 9.3, 30.82], [0.76, 4.31, 42.99], [2.75, 5.63, 42.85], [1.01, 5.97, 41.23], [2.5, 3.98, 41.21], [0.76, 4.31, 39.48], [2.75, 5.63, 39.46], [1.01, 5.96, 37.74], [2.5, 3.98, 37.74], [0.76, 4.31, 36.0], [2.75, 5.63, 36.0], [1.0, 5.96, 34.28], [2.5, 3.98, 34.27], [0.77, 4.32, 32.55], [2.74, 5.62, 32.52], [1.03, 5.93, 30.77], [2.49, 3.98, 30.81], [-2.71, 4.97, 42.99], [-0.72, 6.3, 42.85], [-2.46, 6.63, 41.23], [-0.97, 4.64, 41.21], [-2.71, 4.97, 39.48], [-0.72, 6.3, 39.46], [-2.46, 6.63, 37.74], [-0.97, 4.64, 37.74], [-2.71, 4.97, 36.0], [-0.73, 6.3, 36.0], [-2.47, 6.63, 34.27], [-0.98, 4.65, 34.26], [-2.71, 5.0, 32.54], [-0.72, 6.3, 32.48], [-2.44, 6.62, 30.78], [-0.96, 4.62, 30.82], [-6.18, 5.64, 42.99], [-4.2, 6.96, 42.85], [-5.94, 7.29, 41.23], [-4.45, 5.3, 41.21], [-6.19, 5.64, 39.48], [-4.2, 6.96, 39.46], [-5.94, 7.29, 37.74], [-4.45, 5.3, 37.74], [-6.19, 5.63, 36.0], [-4.2, 6.96, 36.0], [-5.93, 7.28, 34.27], [-4.45, 5.3, 34.26], [-6.2, 5.65, 32.53], [-4.2, 6.96, 32.49], [-5.96, 7.29, 30.79], [-4.44, 5.31, 30.79], [-9.66, 6.3, 42.99], [-7.67, 7.62, 42.85], [-9.41, 7.95, 41.23], [-7.92, 5.96, 41.21], [-9.66, 6.3, 39.48], [-7.67, 7.62, 39.46], [-9.41, 7.95, 37.74], [-7.92, 5.96, 37.74], [-9.66, 6.3, 36.0], [-7.67, 7.62, 36.0], [-9.41, 7.95, 34.28], [-7.92, 5.96, 34.27], [-9.62, 6.32, 32.56], [-7.68, 7.62, 32.48], [-9.44, 7.99, 30.78], [-7.96, 5.98, 30.77], [0.27, 1.01, 42.99], [-11.15, 8.28, 42.85], [0.52, 2.66, 41.23], [-11.4, 6.63, 41.21], [0.26, 1.01, 39.48], [-11.15, 8.28, 39.46], [0.51, 2.66, 37.74], [-11.4, 6.63, 37.74], [0.27, 1.01, 36.0], [-11.15, 8.28, 36.0], [0.51, 2.67, 34.29], [-11.39, 6.63, 34.28], [0.26, 1.01, 32.63], [-11.15, 8.3, 32.53], [0.51, 2.57, 30.87], [-11.46, 6.64, 30.96]], "relaxed_positions_A": [[-6.18, 5.84, 7.41], [-7.86, 7.85, 8.33], [-6.12, 9.83, 9.44], [-8.36, 5.94, 11.33], [-5.65, 7.93, 12.35], [-8.34, 9.92, 13.37], [-6.11, 5.95, 15.19], [-7.88, 7.93, 16.22], [-6.11, 9.92, 17.24], [-8.34, 5.95, 19.06], [-5.65, 7.93, 20.08], [-8.34, 9.92, 21.11], [-6.11, 5.95, 22.93], [-7.88, 7.93, 23.95], [-10.29, 4.35, 25.09], [-8.63, 6.76, 26.26], [-5.67, 8.96, 29.03], [-9.92, 6.32, 29.1], [-1.72, 5.84, 7.41], [-3.4, 7.85, 8.33], [-6.12, 3.88, 9.44], [-3.89, 5.94, 11.33], [-1.18, 7.93, 12.35], [-8.34, 3.97, 13.37], [-1.64, 5.95, 15.19], [-3.42, 7.93, 16.22], [-6.11, 3.97, 17.24], [-3.87, 5.95, 19.06], [-1.18, 7.93, 20.08], [-8.34, 3.97, 21.11], [-1.64, 5.95, 22.93], [-3.42, 7.93, 23.95], [-5.8, 4.36, 25.1], [-4.19, 6.67, 26.21], [-2.18, 8.28, 29.01], [-6.19, 5.64, 29.02], [-10.65, 5.84, 7.41], [1.07, 1.9, 8.33], [2.82, 3.88, 9.44], [-12.83, 5.94, 11.33], [-10.12, 7.93, 12.35], [0.59, 3.97, 13.37], [-10.57, 5.95, 15.19], [1.05, 1.98, 16.22], [2.83, 3.97, 17.24], [-12.81, 5.95, 19.06], [-10.12, 7.93, 20.08], [0.59, 3.97, 21.11], [-10.57, 5.95, 22.93], [1.05, 1.98, 23.95], [3.21, 4.43, 25.14], [0.32, 0.8, 26.27], [-9.12, 9.83, 29.04], [-2.93, 1.65, 29.09], [2.75, 5.84, 7.41], [-3.4, 1.9, 8.33], [-1.65, 3.88, 9.44], [0.57, 5.94, 11.33], [-1.18, 1.98, 12.35], [-3.87, 3.97, 13.37], [2.83, 5.95, 15.19], [-3.42, 1.98, 16.22], [-1.64, 3.97, 17.24], [0.59, 5.95, 19.06], [-1.18, 1.98, 20.08], [-3.87, 3.97, 21.11], [2.83, 5.95, 22.93], [-3.42, 1.98, 23.95], [-1.32, 4.31, 25.08], [0.24, 6.6, 26.15], [0.73, 4.09, 29.04], [-2.72, 4.95, 29.04], [-3.2, 1.67, 43.03], [-1.21, 2.99, 42.89], [-2.95, 3.32, 41.27], [-1.46, 1.34, 41.25], [-3.2, 1.67, 39.52], [-1.21, 2.99, 39.5], [-2.95, 3.32, 37.78], [-1.46, 1.34, 37.78], [-3.2, 1.67, 36.04], [-1.22, 2.99, 36.04], [-2.96, 3.32, 34.28], [-1.48, 1.34, 34.31], [-3.25, 1.64, 32.57], [-1.21, 2.99, 32.57], [-2.94, 3.32, 30.89], [-1.42, 1.32, 30.96], [-2.21, 8.28, 43.03], [-4.69, 3.65, 42.89], [-6.43, 3.99, 41.27], [-0.47, 7.95, 41.25], [-2.21, 8.28, 39.52], [-4.69, 3.65, 39.5], [-6.43, 3.99, 37.78], [-0.47, 7.95, 37.78], [-2.21, 8.28, 36.04], [-4.69, 3.65, 36.04], [-6.43, 3.98, 34.28], [-0.48, 7.95, 34.3], [-2.19, 8.27, 32.54], [-4.69, 3.65, 32.54], [-6.42, 3.98, 30.84], [-0.43, 7.94, 30.77], [-5.68, 8.94, 43.03], [-8.16, 4.32, 42.89], [-9.9, 4.65, 41.27], [-3.94, 8.61, 41.25], [-5.68, 8.94, 39.52], [-8.16, 4.32, 39.5], [-9.9, 4.65, 37.78], [-3.94, 8.61, 37.78], [-5.68, 8.94, 36.04], [-8.16, 4.32, 36.04], [-9.89, 4.65, 34.28], [-3.94, 8.62, 34.28], [-5.68, 8.93, 32.56], [-8.16, 4.32, 32.53], [-9.9, 4.64, 30.88], [-3.94, 8.6, 30.81], [-9.15, 9.61, 43.03], [-7.17, 10.93, 42.89], [-8.91, 11.26, 41.27], [-7.42, 9.27, 41.25], [-9.16, 9.61, 39.52], [-7.17, 10.93, 39.5], [-8.91, 11.26, 37.78], [-7.42, 9.27, 37.78], [-9.16, 9.6, 36.04], [-7.17, 10.93, 36.04], [-8.9, 11.24, 34.31], [-7.41, 9.27, 34.29], [-9.16, 9.58, 32.57], [-7.18, 10.93, 32.57], [-8.91, 11.35, 30.9], [-7.42, 9.31, 30.82], [0.77, 4.32, 43.03], [2.76, 5.64, 42.89], [1.02, 5.97, 41.27], [2.51, 3.99, 41.25], [0.77, 4.32, 39.52], [2.76, 5.64, 39.5], [1.02, 5.97, 37.78], [2.51, 3.99, 37.78], [0.77, 4.32, 36.04], [2.76, 5.64, 36.04], [1.01, 5.97, 34.32], [2.51, 3.98, 34.29], [0.77, 4.35, 32.57], [2.76, 5.62, 32.56], [1.03, 5.92, 30.78], [2.51, 3.99, 30.82], [-2.7, 4.98, 43.03], [-0.72, 6.3, 42.89], [-2.45, 6.63, 41.27], [-0.97, 4.65, 41.25], [-2.71, 4.98, 39.52], [-0.72, 6.3, 39.5], [-2.46, 6.63, 37.78], [-0.97, 4.65, 37.78], [-2.7, 4.98, 36.04], [-0.72, 6.3, 36.04], [-2.47, 6.64, 34.3], [-0.97, 4.65, 34.29], [-2.7, 5.0, 32.56], [-0.72, 6.29, 32.52], [-2.43, 6.62, 30.81], [-0.96, 4.61, 30.83], [-6.18, 5.64, 43.03], [-4.19, 6.96, 42.89], [-5.93, 7.29, 41.27], [-4.44, 5.31, 41.25], [-6.18, 5.64, 39.52], [-4.19, 6.96, 39.5], [-5.93, 7.29, 37.78], [-4.44, 5.31, 37.78], [-6.18, 5.64, 36.04], [-4.19, 6.96, 36.04], [-5.92, 7.28, 34.29], [-4.45, 5.3, 34.28], [-6.19, 5.65, 32.54], [-4.19, 6.96, 32.53], [-5.95, 7.3, 30.82], [-4.44, 5.31, 30.83], [-9.65, 6.3, 43.03], [-7.66, 7.62, 42.89], [-9.4, 7.95, 41.27], [-7.91, 5.97, 41.25], [-9.65, 6.3, 39.52], [-7.67, 7.62, 39.5], [-9.4, 7.95, 37.78], [-7.91, 5.97, 37.78], [-9.65, 6.3, 36.04], [-7.67, 7.62, 36.04], [-9.4, 7.95, 34.31], [-7.9, 5.97, 34.3], [-9.6, 6.32, 32.57], [-7.67, 7.63, 32.52], [-9.41, 8.0, 30.79], [-7.95, 5.99, 30.78], [0.27, 1.01, 43.03], [-11.14, 8.28, 42.89], [0.52, 2.66, 41.27], [-11.39, 6.63, 41.25], [0.27, 1.01, 39.52], [-11.14, 8.28, 39.5], [0.52, 2.66, 37.78], [-11.39, 6.63, 37.78], [0.27, 1.01, 36.04], [-11.14, 8.28, 36.04], [0.52, 2.68, 34.31], [-11.38, 6.63, 34.31], [0.27, 1.01, 32.65], [-11.15, 8.3, 32.56], [0.52, 2.58, 30.91], [-11.44, 6.65, 30.96]], "largest_force_eV_per_A": 0.025}, "notes_on_the_results": {"warnings": ["The Fermi level has reached r²SCAN's own conduction band, whose carriers hold it back, so the barriers are less sure. The edges are read just behind the relaxed atoms.", "The joined cell has rearranged, moving an atom of Te in Te by 3.8 Å, and another search could end elsewhere."]}, "run_times": ["structure search with the learned potential PET-MAD and D3 (216 atoms): 576 s on 16 vCPUs (AMD EPYC).", "r²SCAN+rVV10 potentials and edges of a bulk crystal in our DFT code (3 atoms): 4 s on 16 vCPUs (AMD EPYC).", "HSE06 band edges of a bulk crystal in our DFT code (3 atoms): 7 s on 16 vCPUs (AMD EPYC).", "r²SCAN+rVV10 relaxation of a slab in our DFT code, 3 runs (72 to 216 atoms): 190 to 1,687 s each on 16 vCPUs (Intel Xeon).", "r²SCAN+rVV10 single point of a slab in our DFT code (216 atoms): 823 s on 60 vCPUs (Intel Xeon).", "r²SCAN+rVV10 single point of a slab in our DFT code, 2 runs (72 to 144 atoms): 116 to 463 s each on 16 vCPUs (Intel Xeon)."]}